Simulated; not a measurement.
{"material": "Pmn2₁ Cu₃AsS₄(010) on P2₁/m V₂O₅(001)", "family": "junctions of semiconductors and insulators", "design": {"substrate": "V2O5", "film": "Cu3AsS4", "fit": 1}, "method": "One abrupt interface between two stoichiometric slabs in vacuum, at 0 K, with the film strained to the substrate. Indices are on the axes of each space group's standard setting. Each crystal was relaxed beforehand in r²SCAN+rVV10 in VASP. The learned potential PET-MAD ranked its faces and endings, and with D3 chose the arrangement, and but for magnetic metals and some other magnets set the film's thinning and inner displacements and each slab's far face, which DFT holds as they are. r²SCAN+rVV10 in our DFT code (PAW, 480 eV, dipole correction) relaxed up to 6 Å on each side of the interface, and the same atoms of each slab alone, for up to three pairs of endings. The values are those of the pair with the highest work of separation less the cost of its two cuts, which is the potential's less what the bare slabs gain in DFT. Band edges are those of the unstrained bulk crystals in HSE06, plus any spin–orbit shift from r²SCAN in VASP, lined up by the atoms' potentials in each slab's middle, and followed to the interface along any field there.", "check_against_measurements": {"summary": "The valence offsets were compared with published measurements on 103 pairs, whatever face was measured, and the conduction offsets on 40, many of them derived from measured gaps. They were 0.91 and 0.93 eV off (root mean square). Half of the valence offsets were within 0.38 eV, but 19 missed by over 1 eV, and the worst by 3.9 eV. Sorted afterwards, those with a face that is said to be made neutral by a partly filled plane, or with a warning of a field, did no better than predicting no change, and those with a gap of over 6 eV were about 1.2 eV off. The work and the dipole are unchecked. About a fifth of the library was added after this comparison: most of its magnets, ordered alloys and semimetals, every crystal of over 24 atoms, and those with Pr, Nd or a noble gas.", "properties": {"valence offset": {"bar": "missed, with a mean error in a change of 0.92 eV, against a bar of 0.35 and 1.76 for predicting no change", "least_change_taken_as_resolved": "0.95 eV"}, "conduction offset": {"bar": "missed, with a mean error in a change of 0.70 eV, against a bar of 0.35 and 1.42 for predicting no change", "least_change_taken_as_resolved": "0.95 eV"}}}, "warnings": ["Nothing tests how far the two crystals would react in time, or whether this interface could be grown. Other faces, endings or oxygen contents can give very different values."], "caution": "Some of these results are doubtful; see the notes after them.", "substrate": {"formula": "V2O5", "space_group": "P2_1/m", "lattice_lengths_A": [6.248, 3.549, 6.996], "face": "(001)", "cells_in_the_ending": 1, "outer_planes_before_relaxing": "O, VO at 1.5 Å, O₂ at 2.2 Å, V at 2.8 Å", "on_the_relaxed_bare_face": "each element's outermost atom lies at a depth of 0.0 Å for O and 1.5 Å for V", "hse06_gap_eV": 2.83, "r2scan_rvv10_gap_without_spin_orbit_coupling_eV": 1.75, "spin_orbit_coupling_included": false, "bare_ionisation_energy_eV": 9.77, "bare_electron_affinity_eV": 6.94}, "film": {"formula": "Cu3AsS4", "space_group": "Pmn2_1", "lattice_lengths_A": [7.335, 6.383, 6.107], "face": "(010)", "cells_in_the_ending": 1, "outer_planes_before_relaxing": "Cu₂S₂, CuAsS₂ at 1.1 Å", "on_the_relaxed_bare_face": "each element's outermost atom lies at a depth of 0.0 Å for S, 0.7 Å for Cu and 1.1 Å for As", "note": "The lattice lengths are the unstrained crystal's, and the bare levels the strained film's.", "hse06_gap_eV": 0.97, "r2scan_rvv10_gap_without_spin_orbit_coupling_eV": 0.2, "spin_orbit_coupling_included": true, "bare_ionisation_energy_eV": 5.58, "bare_electron_affinity_eV": 4.61}, "fit": "1 cell of Cu₃AsS₄(010) on 2 of V₂O₅(001), with [001] along [100], in 44.4 Å² and 148 atoms; the film is strained by +2.3% and −3.2% in the plane and +0.9% along its normal", "values": {"valence_offset_eV": 1.93, "conduction_offset_eV": 0.07, "work_of_separation_J_per_m2": 0.66, "shortest_distance_across_A": 1.95, "interface_dipole_eV": -2.26, "alignment": "between types I and II, as the two conduction edges are nearly level"}, "standard_errors": {"valence_offset_eV": 0.2, "conduction_offset_eV": 0.2, "interface_dipole_eV": 0.2}, "definitions": {"valence_offset_eV": "The film's valence edge less the substrate's.", "conduction_offset_eV": "The film's conduction edge less the substrate's.", "work_of_separation_J_per_m2": "The energy to part the interface into two relaxed slabs, with the film still strained.", "shortest_distance_across_A": "The shortest distance between an atom of the substrate and one of the film.", "interface_dipole_eV": "How far joining raises the film's levels against the substrate's, from where a common vacuum level puts them.", "standard_errors": "Rough allowances for tied endings, a field in a slab, charge in r²SCAN's bands or a semimetal's gap on the k-mesh. They aren't statistical, and leave out the method's own error."}, "search": ["the learned potential PET-MAD, with D3's dispersion, relaxed 32 placings, and has a work of separation of 0.72 J/m² for this one", "V₂O₅ ends, before relaxing and in one cell of its face, in O, VO at 1.5 Å, O₂ at 2.2 Å, V at 2.8 Å", "Cu₃AsS₄ ends, before relaxing and in one cell of its face, in Cu₂S₂, CuAsS₂ at 1.1 Å"], "other_endings": [], "bonding": "shortest distance across 1.95 Å (Cu–O, the film's atom first); contacts within 1.17 times their covalent radii and 0.7 Å of both atoms' shortest: Cu–O 4.5 per nm² at 1.95 Å", "structure": {"cell_A": [[0.0, 6.248, 0.0], [-7.098, 0.0, 0.0], [0.0, 0.0, 60.48]], "symbols": "O O V O O V O O V O O V O O O O V O O V O O V O O V O O O O V O O V O O V O O V O O O O V O O V O O V O O V O O O O V O O V O O V O O V O O O O V O O V O O V O O V O O S S Cu Cu S As Cu S S Cu As S Cu Cu S S S S Cu Cu S As Cu S S Cu As S Cu Cu S S S S Cu Cu S As Cu S S Cu As S Cu Cu S S S S Cu Cu S As Cu S S Cu As S Cu Cu S S", "substrate_atoms": 84, "positions_from_the_learned_potential_A": [[-0.88, 1.88, 7.04], [-0.89, 5.88, 8.42], [-0.89, 1.48, 8.54], [-2.66, 1.51, 9.15], [-0.89, 3.38, 9.28], [-0.89, 4.91, 9.84], [-2.66, 5.21, 10.3], [-0.89, 0.82, 10.78], [-2.67, 1.13, 11.23], [-2.66, 2.66, 11.76], [-0.89, 4.53, 11.93], [-2.66, 4.57, 12.53], [-2.66, 0.15, 12.66], [-0.89, 1.95, 14.03], [-2.66, 4.15, 14.04], [-0.89, 5.95, 15.41], [-0.89, 1.55, 15.55], [-2.66, 1.56, 16.15], [-0.89, 3.43, 16.31], [-0.89, 4.97, 16.84], [-2.66, 5.29, 17.31], [-0.89, 0.85, 17.75], [-2.66, 1.16, 18.22], [-2.66, 2.71, 18.76], [-0.89, 4.58, 18.91], [-2.66, 4.58, 19.51], [-2.66, 0.19, 19.65], [-0.89, 1.99, 21.02], [-2.66, 4.18, 21.03], [-0.88, 6.02, 22.43], [-0.89, 1.62, 22.54], [-2.66, 1.64, 23.16], [-0.88, 3.5, 23.3], [-0.89, 5.03, 23.83], [-2.66, 5.33, 24.32], [-0.89, 0.98, 24.8], [-2.66, 1.31, 25.18], [-2.66, 2.81, 25.77], [-0.89, 4.69, 25.93], [-2.67, 4.78, 26.48], [-2.66, 0.31, 26.65], [-2.73, 4.33, 28.02], [-4.43, 1.88, 7.04], [-4.44, 5.88, 8.42], [-4.43, 1.48, 8.54], [-6.21, 1.51, 9.15], [-4.44, 3.38, 9.28], [-4.44, 4.91, 9.84], [-6.21, 5.21, 10.3], [-4.44, 0.82, 10.78], [-6.21, 1.13, 11.23], [-6.21, 2.66, 11.76], [-4.44, 4.53, 11.93], [-6.21, 4.57, 12.53], [-6.21, 0.15, 12.66], [-4.44, 1.95, 14.03], [-6.21, 4.15, 14.04], [-4.44, 5.95, 15.41], [-4.44, 1.55, 15.55], [-6.21, 1.56, 16.15], [-4.44, 3.43, 16.31], [-4.44, 4.97, 16.84], [-6.21, 5.29, 17.31], [-4.44, 0.85, 17.75], [-6.21, 1.16, 18.22], [-6.21, 2.71, 18.76], [-4.44, 4.58, 18.91], [-6.21, 4.58, 19.51], [-6.21, 0.19, 19.65], [-4.44, 1.99, 21.02], [-6.21, 4.18, 21.03], [-4.43, 6.03, 22.43], [-4.44, 1.62, 22.54], [-6.21, 1.64, 23.16], [-4.44, 3.5, 23.29], [-4.44, 5.03, 23.83], [-6.21, 5.33, 24.32], [-4.44, 0.99, 24.79], [-6.21, 1.31, 25.18], [-6.21, 2.81, 25.77], [-4.44, 4.69, 25.88], [-6.21, 4.78, 26.48], [-6.2, 0.31, 26.65], [-6.15, 4.32, 28.02], [-6.2, 4.55, 53.44], [-2.67, 4.55, 53.44], [-6.28, 0.35, 52.71], [-2.6, 0.35, 52.7], [-4.44, 1.54, 52.46], [-4.44, 3.81, 52.34], [-0.88, 3.93, 52.17], [-0.89, 1.6, 52.06], [-4.44, 4.64, 50.23], [-4.44, 0.68, 50.31], [-0.88, 0.7, 50.0], [-0.89, 4.68, 50.02], [-6.16, 3.77, 49.05], [-2.71, 3.76, 49.05], [-6.16, 1.49, 48.98], [-2.71, 1.49, 48.99], [-6.22, 4.62, 46.94], [-2.66, 4.62, 46.95], [-6.23, 0.65, 46.87], [-2.64, 0.65, 46.89], [-4.42, 1.56, 45.85], [-4.44, 3.82, 45.84], [-0.89, 3.82, 45.75], [-0.89, 1.54, 45.73], [-4.44, 4.66, 43.76], [-4.44, 0.69, 43.74], [-0.89, 0.7, 43.65], [-0.87, 4.68, 43.64], [-6.19, 3.77, 42.61], [-2.68, 3.78, 42.62], [-6.21, 1.5, 42.55], [-2.67, 1.5, 42.55], [-6.22, 4.62, 40.5], [-2.66, 4.62, 40.5], [-6.23, 0.65, 40.43], [-2.64, 0.65, 40.45], [-4.42, 1.56, 39.4], [-4.44, 3.82, 39.4], [-0.89, 3.82, 39.31], [-0.89, 1.54, 39.28], [-4.44, 4.66, 37.32], [-4.44, 0.69, 37.3], [-0.89, 0.7, 37.21], [-0.87, 4.68, 37.2], [-6.19, 3.77, 36.16], [-2.68, 3.78, 36.18], [-6.21, 1.5, 36.1], [-2.67, 1.5, 36.11], [-6.21, 4.62, 34.06], [-2.66, 4.63, 34.07], [-6.23, 0.64, 33.99], [-2.63, 0.65, 34.0], [-4.44, 1.55, 32.99], [-4.43, 3.81, 32.97], [-0.89, 3.81, 32.89], [-0.89, 1.53, 32.87], [-4.44, 4.66, 30.91], [-4.43, 0.71, 30.86], [-0.89, 0.72, 30.75], [-0.89, 4.69, 30.8], [-6.2, 3.66, 29.9], [-2.68, 3.66, 29.9], [-6.23, 1.43, 29.67], [-2.65, 1.43, 29.67]], "relaxed_positions_A": [[-0.88, 1.88, 7.04], [-0.89, 5.88, 8.42], [-0.89, 1.48, 8.54], [-2.66, 1.51, 9.15], [-0.89, 3.38, 9.28], [-0.89, 4.91, 9.84], [-2.66, 5.21, 10.3], [-0.89, 0.82, 10.78], [-2.67, 1.13, 11.23], [-2.66, 2.66, 11.76], [-0.89, 4.53, 11.93], [-2.66, 4.57, 12.53], [-2.66, 0.15, 12.66], [-0.89, 1.95, 14.03], [-2.66, 4.15, 14.04], [-0.89, 5.95, 15.41], [-0.89, 1.55, 15.55], [-2.66, 1.56, 16.15], [-0.89, 3.43, 16.31], [-0.89, 4.97, 16.84], [-2.66, 5.29, 17.31], [-0.89, 0.85, 17.75], [-2.66, 1.16, 18.22], [-2.66, 2.71, 18.76], [-0.89, 4.58, 18.91], [-2.66, 4.58, 19.51], [-2.66, 0.19, 19.65], [-0.89, 1.99, 21.02], [-2.66, 4.18, 21.03], [-0.89, 6.02, 22.43], [-0.89, 1.63, 22.54], [-2.66, 1.63, 23.15], [-0.89, 3.5, 23.3], [-0.89, 5.04, 23.83], [-2.66, 5.34, 24.33], [-0.89, 0.95, 24.77], [-2.66, 1.28, 25.2], [-2.66, 2.8, 25.78], [-0.89, 4.67, 25.93], [-2.67, 4.72, 26.48], [-2.67, 0.29, 26.65], [-2.72, 4.3, 28.04], [-4.43, 1.88, 7.04], [-4.44, 5.88, 8.42], [-4.43, 1.48, 8.54], [-6.21, 1.51, 9.15], [-4.44, 3.38, 9.28], [-4.44, 4.91, 9.84], [-6.21, 5.21, 10.3], [-4.44, 0.82, 10.78], [-6.21, 1.13, 11.23], [-6.21, 2.66, 11.76], [-4.44, 4.53, 11.93], [-6.21, 4.57, 12.53], [-6.21, 0.15, 12.66], [-4.44, 1.95, 14.03], [-6.21, 4.15, 14.04], [-4.44, 5.95, 15.41], [-4.44, 1.55, 15.55], [-6.21, 1.56, 16.15], [-4.44, 3.43, 16.31], [-4.44, 4.97, 16.84], [-6.21, 5.29, 17.31], [-4.44, 0.85, 17.75], [-6.21, 1.16, 18.22], [-6.21, 2.71, 18.76], [-4.44, 4.58, 18.91], [-6.21, 4.58, 19.51], [-6.21, 0.19, 19.65], [-4.44, 1.99, 21.02], [-6.21, 4.18, 21.03], [-4.44, 6.02, 22.43], [-4.44, 1.63, 22.54], [-6.21, 1.63, 23.15], [-4.44, 3.5, 23.29], [-4.44, 5.04, 23.83], [-6.21, 5.34, 24.33], [-4.44, 0.95, 24.77], [-6.21, 1.28, 25.2], [-6.21, 2.8, 25.78], [-4.44, 4.67, 25.89], [-6.2, 4.72, 26.48], [-6.2, 0.29, 26.65], [-6.15, 4.3, 28.04], [-6.2, 4.52, 53.45], [-2.67, 4.52, 53.45], [-6.29, 0.32, 52.71], [-2.6, 0.32, 52.71], [-4.44, 1.5, 52.47], [-4.44, 3.78, 52.34], [-0.88, 3.9, 52.18], [-0.89, 1.57, 52.06], [-4.44, 4.6, 50.24], [-4.44, 0.65, 50.31], [-0.89, 0.66, 50.01], [-0.89, 4.65, 50.03], [-6.16, 3.73, 49.06], [-2.71, 3.73, 49.06], [-6.17, 1.46, 48.99], [-2.71, 1.46, 49.0], [-6.22, 4.59, 46.95], [-2.66, 4.59, 46.95], [-6.24, 0.62, 46.88], [-2.64, 0.62, 46.9], [-4.42, 1.52, 45.85], [-4.44, 3.79, 45.85], [-0.89, 3.79, 45.76], [-0.89, 1.51, 45.73], [-4.44, 4.63, 43.77], [-4.45, 0.66, 43.75], [-0.89, 0.66, 43.66], [-0.88, 4.65, 43.65], [-6.19, 3.73, 42.61], [-2.68, 3.75, 42.63], [-6.21, 1.46, 42.55], [-2.67, 1.47, 42.56], [-6.22, 4.59, 40.51], [-2.66, 4.59, 40.51], [-6.24, 0.62, 40.44], [-2.64, 0.62, 40.45], [-4.42, 1.52, 39.41], [-4.44, 3.79, 39.41], [-0.89, 3.79, 39.32], [-0.89, 1.51, 39.29], [-4.44, 4.63, 37.33], [-4.45, 0.66, 37.31], [-0.89, 0.66, 37.22], [-0.88, 4.65, 37.21], [-6.19, 3.73, 36.17], [-2.68, 3.75, 36.19], [-6.21, 1.46, 36.11], [-2.67, 1.47, 36.12], [-6.22, 4.59, 34.07], [-2.65, 4.6, 34.08], [-6.23, 0.61, 33.99], [-2.64, 0.61, 34.0], [-4.44, 1.53, 32.99], [-4.43, 3.79, 32.97], [-0.89, 3.78, 32.9], [-0.89, 1.51, 32.88], [-4.44, 4.64, 30.91], [-4.44, 0.67, 30.86], [-0.89, 0.72, 30.76], [-0.89, 4.7, 30.83], [-6.22, 3.66, 29.88], [-2.65, 3.66, 29.88], [-6.21, 1.42, 29.68], [-2.66, 1.42, 29.67]], "largest_force_eV_per_A": 0.013}, "notes_on_the_results": {"warnings": ["In r²SCAN's narrower gaps the two crystals' bands overlap, so charge that passes between them may make the offsets too small."]}, "run_times": ["structure search with the learned potential PET-MAD and D3 (148 atoms): 322 s on 16 vCPUs (AMD EPYC).", "r²SCAN+rVV10 potentials and edges of a bulk crystal in our DFT code, 2 runs (14 to 16 atoms): 6 to 9 s each on 16 vCPUs (AMD EPYC).", "HSE06 band edges of a bulk crystal in our DFT code, 2 runs (14 to 16 atoms): 11 to 26 s each on 16 vCPUs (AMD EPYC, Intel Xeon).", "r²SCAN+rVV10 relaxation of a slab in our DFT code, 3 runs (64 to 148 atoms): 32 to 623 s each on 16 vCPUs (AMD EPYC, Intel Xeon).", "r²SCAN+rVV10 single point of a slab in our DFT code, 3 runs (64 to 148 atoms): 95 to 279 s each on 16 vCPUs (Intel Xeon)."]}